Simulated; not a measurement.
{"series": "OH replaced by X (0.8 per nm², or 1/3 for each (1×1) cell of the unreconstructed face), on hydroxylated monoclinic HfO₂(-111), with 2.3 terminal OH and 2.3 bridging OH per nm²", "what_changes": "the halogen X", "about": "These values are gathered from the members' own records, and the series may have further members that aren't given here. A pair of members is compared in the methods that have both. The methods disagree on it if two put it in opposite orders, each by more than any stated margin, and it's otherwise too close to tell if one is within that margin. Signs are counted likewise. A percentage is null where the mean size is within the margin. Agreement between methods doesn't show that they're right.", "quantities": [{"quantity": "the mean energy of OH(surface) + HX(g) → X(surface) + H₂O(g), in eV", "methods_and_checks": ["r²SCAN+rVV10, on the lowest structures that a search on learned potentials and DFT's relaxations found. A mean or a change counts from the starting surface. RPBE, rev-vdW-DF2 and HSE06 are single points on the r²SCAN+rVV10 structures and lattice, and of those only rev-vdW-DF2 has dispersion. The cell keeps the untreated lattice, so a modified layer can be strained. Energies have no zero-point, thermal or spin–orbit terms, and none is a barrier. These values haven't been checked against measurements."], "members": [{"member": "F", "note": "The added atoms lie on the surface, and break none of its back bonds.", "r²SCAN+rVV10": -0.6, "RPBE": -0.65, "rev-vdW-DF2": -0.53, "HSE06": -0.62}, {"member": "Cl", "note": "The added atoms lie on the surface, and break none of its back bonds.", "r²SCAN+rVV10": -0.56, "RPBE": -0.24, "rev-vdW-DF2": -0.44, "HSE06": -0.41}, {"member": "Br", "note": "The added atoms lie on the surface, and break none of its back bonds.", "r²SCAN+rVV10": -0.67, "RPBE": -0.3, "rev-vdW-DF2": -0.52, "HSE06": -0.51}], "agreement": {"margin": 0.03, "all methods": {"on_each_member's_sign": {"agree": 3, "disagree": 0}, "on_each_pair's_order": {"agree": 2, "disagree": 1}}, "RPBE against r²SCAN+rVV10": {"on_each_member's_sign": {"agree": 3, "disagree": 0}, "on_each_pair's_order": {"agree": 2, "disagree": 1}, "mean_difference": 0.213, "mean_absolute_difference_as_percent_of_the_mean_size": 40.4, "mean_absolute_difference_in_changes_between_members_as_percent_of_their_mean_size": 381.8}, "rev-vdW-DF2 against r²SCAN+rVV10": {"on_each_member's_sign": {"agree": 3, "disagree": 0}, "on_each_pair's_order": {"agree": 2, "disagree": 0, "too_close_to_tell": 1}, "mean_difference": 0.113, "mean_absolute_difference_as_percent_of_the_mean_size": 18.6, "mean_absolute_difference_in_changes_between_members_as_percent_of_their_mean_size": 72.7}, "HSE06 against r²SCAN+rVV10": {"on_each_member's_sign": {"agree": 3, "disagree": 0}, "on_each_pair's_order": {"agree": 2, "disagree": 1}, "mean_difference": 0.0967, "mean_absolute_difference_as_percent_of_the_mean_size": 18.0, "mean_absolute_difference_in_changes_between_members_as_percent_of_their_mean_size": 163.6}}}, {"quantity": "the rise of the vacuum level over the slab's inside, in eV", "methods_and_checks": ["r²SCAN+rVV10, on the lowest structures that a search on learned potentials and DFT's relaxations found. A mean or a change counts from the starting surface. RPBE, rev-vdW-DF2 and HSE06 are single points on the r²SCAN+rVV10 structures and lattice, and of those only rev-vdW-DF2 has dispersion. The cell keeps the untreated lattice, so a modified layer can be strained. Energies have no zero-point, thermal or spin–orbit terms, and none is a barrier. These values haven't been checked against measurements."], "members": [{"member": "F", "r²SCAN+rVV10": -0.04, "RPBE": -0.05, "rev-vdW-DF2": -0.04, "HSE06": -0.03}, {"member": "Cl", "r²SCAN+rVV10": -0.21, "RPBE": -0.19, "rev-vdW-DF2": -0.19, "HSE06": -0.24}, {"member": "Br", "r²SCAN+rVV10": -0.13, "RPBE": -0.12, "rev-vdW-DF2": -0.12, "HSE06": -0.15}], "agreement": {"margin": 0.03, "all methods": {"on_each_member's_sign": {"agree": 2, "disagree": 0, "too_close_to_tell": 1}, "on_each_pair's_order": {"agree": 3, "disagree": 0}}, "RPBE against r²SCAN+rVV10": {"on_each_member's_sign": {"agree": 3, "disagree": 0}, "on_each_pair's_order": {"agree": 3, "disagree": 0}, "mean_difference": 0.00667, "mean_absolute_difference_as_percent_of_the_mean_size": 10.5, "mean_absolute_difference_in_changes_between_members_as_percent_of_their_mean_size": 17.6}, "rev-vdW-DF2 against r²SCAN+rVV10": {"on_each_member's_sign": {"agree": 3, "disagree": 0}, "on_each_pair's_order": {"agree": 3, "disagree": 0}, "mean_difference": 0.01, "mean_absolute_difference_as_percent_of_the_mean_size": 7.9, "mean_absolute_difference_in_changes_between_members_as_percent_of_their_mean_size": 11.8}, "HSE06 against r²SCAN+rVV10": {"on_each_member's_sign": {"agree": 2, "disagree": 0, "too_close_to_tell": 1}, "on_each_pair's_order": {"agree": 3, "disagree": 0}, "mean_difference": -0.0133, "mean_absolute_difference_as_percent_of_the_mean_size": 15.8, "mean_absolute_difference_in_changes_between_members_as_percent_of_their_mean_size": 23.5}}}]}